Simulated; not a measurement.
{"property": "how strain changes a point defect's energies", "host": "crystalline InGaZnO4 with Ga and Zn ordered", "formula": "InGaZnO4", "defect": "Au on a site of Ga", "symbol": "Au_Ga", "method": "Plane-wave PAW DFT, in a supercell of 168 sites with one k-point away from Γ, Gaussian smearing of 0.01 eV and no symmetry, at 0 K and without vibrations, dispersion or spin–orbit coupling. Each charge starts from its own lowest site, structure and spin, which a search of many sites, rebonded shapes and random moves had found in r²SCAN and HSE06, without strain. HSE06 relaxed the atoms to 0.005 eV/Å without strain, and to 0.01 at each strain of the series. DD-r²SCAN and r²SCAN each moved the atoms again, without strain. Each method has its own lattice and elastic constants, and its cutoff's middle is 510 eV in HSE06, 570 eV in DD-r²SCAN and 570 eV in r²SCAN. DD-r²SCAN is a dielectric-dependent global hybrid on r²SCAN, whose 24.7% of exact exchange is the inverse of r²SCAN's optical permittivity. Each relaxed cell was searched for lower electronic states, with an open shell's net spin held. A strained one starts from the unstrained structure and magnetic order, so another form may come lower under strain. Dipoles come from the stress less the perfect supercell's, averaged over the defect's own symmetry. Charged formation energies have Kumagai and Oba's correction, with r²SCAN's static permittivity and its slope in the strain. Their dipoles take the band edge's own slope, in place of the program's estimated offset.", "known_error": "Against measurements, and as a share of their mean size, HSE06 missed the volumes of 12 dopants in Si, Ge, GaAs and diamond by 20% on average, the pressure shifts of 16 levels in Si, Ge, GaAs and InP by 19%, and the traceless dipoles of 6 defects in Si and diamond by 26%, with every clear sign right. Most of those levels' shifts are largely the band's own. No other host was checked, and so no oxide or nitride.", "definitions": "Strain and stress are positive in tension. The conventional cell's a lies along x and its b in the plane of x and y, and tensors are listed as xx, yy, zz, yz, xz and xy. The elastic dipole is minus the formation energy's slope in the strain, with the atoms' chemical potentials fixed. The relaxation volume is that energy's slope in the pressure, where 1 Å³ is 6.24 meV/GPa. It's the crystal's change of volume at a fixed number of sites. An atom's listed neighbours are only its nearest, and may leave out bonds that are over about a tenth longer. A charged defect's values depend on where its electrons go, and have the Fermi level tied to the valence band's top unless they name the conduction band. Where a strain splits either edge, dipoles and slopes take its mean, while the series takes the highest valence state and the lowest conduction one. Under biaxial strain the crystal is a film on the named plane with a free face, and under uniaxial stress a bar along the named direction with free sides, both by linear elasticity. The values hold only for the printed form and its copies under the host's symmetry. Any form on an unlike site or along an unlike bond wasn't strained, though it can lie close in energy and have slopes of the other sign.", "notes": ["All the methods share a supercell and k-point that needn't have the host's symmetry. Where an unpaired electron has nearly equal orbitals to choose from, that can pick one or turn the dipole."], "host_crystal": {"space_group": "P2/m", "a_b_c_Å": {"HSE06": [5.751, 3.292, 8.862], "DD-r²SCAN": [5.718, 3.272, 8.774], "r²SCAN": [5.758, 3.296, 8.828]}, "β_in_HSE06_degrees": 103.1, "volume_per_atom_Å3": {"HSE06": 11.67, "DD-r²SCAN": 11.42, "r²SCAN": 11.65}, "bulk_modulus_GPa": {"HSE06": 171, "DD-r²SCAN": 189, "r²SCAN": 176}, "elastic_constants_in_HSE06_GPa": {"C11": 278, "C12": 146, "C13": 133, "C15": 8, "C22": 283, "C23": 132, "C25": -10, "C33": 206, "C35": 2, "C44": 73, "C46": -11, "C55": 71, "C66": 66}, "band_gap_eV": {"HSE06": 3.03, "DD-r²SCAN": 4.2, "r²SCAN": 1.79}, "gap_under_pressure_meV_per_GPa": {"HSE06": 23.1, "DD-r²SCAN": 23.0, "r²SCAN": 19.7}, "dipole_to_add_per_unit_charge_for_the_conduction_band_in_HSE06_eV": [6.1, 8.3, 1.0, 0.0, 0.0, 0.0]}, "states": [{"charge": 1, "net_spin_μB": 1, "structure_in_HSE06": {"point_group_within_0.04_Å": "m", "in_words": "One Au has 4 O at 1.98 to 2.02 Å and 1 O at 2.25 Å, and lies 0.30 Å from a site of Ga, which in the perfect crystal has 5 neighbours at a mean 1.95 Å. The largest moments, in μB, are 0.52 on O and 0.24 on Au.", "nearest_atoms_Å": ["Au 0.00 0.00 0.00", "O -0.13 0.00 1.98", "O 0.61 1.89 -0.15", "O 0.62 -1.88 -0.15", "O -0.19 0.00 -2.01", "O -2.22 0.01 -0.32"]}, "Bader_charges_and_volumes_in_HSE06": "Au +1.35 e and 15.7 Å³; the perfect host's Ga +1.99 e and 8.0 Å³; the perfect host's In +1.98 e and 11.6 Å³; the perfect host's O -1.33 e and 13.1 Å³; the perfect host's Zn +1.35 e and 9.8 Å³", "elastic_dipole_eV": {"HSE06": [6.2, 13.3, 10.8, 0.0, 0.9, 0.0], "DD-r²SCAN": [6.8, 14.5, 12.1, 0.0, 0.9, 0.0], "r²SCAN": [6.7, 13.3, 11.0, 0.0, 0.7, 0.0]}, "relaxation_volume_Å3": {"HSE06": 9.6, "DD-r²SCAN": 9.6, "r²SCAN": 9.6}, "relaxation_volume_with_the_Fermi_level_at_the_conduction_band_Å3": {"HSE06": 13.3, "DD-r²SCAN": 13.3, "r²SCAN": 12.7}, "slopes_of_the_formation_energy": {"meV_per_%_of_biaxial_strain": {"(0 0 1)": {"HSE06": -56, "DD-r²SCAN": -65, "r²SCAN": -65}}, "meV_per_%_of_strain_under_uniaxial_stress": {"[1 0 0]": {"HSE06": 28, "DD-r²SCAN": 32, "r²SCAN": 25}}}}, {"charge": 0, "net_spin_μB": 0, "structure_in_HSE06": {"point_group_within_0.1_Å": "m", "in_words": "One Au has 4 O at 2.00 to 2.02 Å, and lies 0.38 Å from a site of Ga, which in the perfect crystal has 5 neighbours at a mean 1.95 Å. The host's other largest moves are O by 0.31 Å.", "nearest_atoms_Å": ["Au 0.00 0.00 0.00", "O -0.19 0.00 1.99", "O -0.24 0.00 -2.00", "O 0.57 1.91 -0.16", "O 0.58 -1.91 -0.17", "O -2.47 0.01 -0.41"]}, "Bader_charges_and_volumes_in_HSE06": "Au +1.21 e and 16.5 Å³", "elastic_dipole_eV": {"HSE06": [7.7, 15.6, 6.8, 0.0, 1.2, 0.0], "DD-r²SCAN": [8.0, 16.6, 7.1, 0.0, 1.2, 0.0], "r²SCAN": [7.7, 15.5, 7.0, 0.0, 1.1, 0.0]}, "relaxation_volume_Å3": {"HSE06": 8.5, "DD-r²SCAN": 8.2, "r²SCAN": 8.6}, "slopes_of_the_formation_energy": {"meV_per_%_of_biaxial_strain": {"(0 0 1)": {"HSE06": -147, "DD-r²SCAN": -159, "r²SCAN": -146}}, "meV_per_%_of_strain_under_uniaxial_stress": {"[1 0 0]": {"HSE06": 4, "DD-r²SCAN": 8, "r²SCAN": 6}}}}, {"charge": -1, "net_spin_μB": 1, "structure_in_HSE06": {"point_group_within_0.04_Å": "m", "in_words": "One Au has 5 O at 2.08 to 2.35 Å, and lies on a site of Ga, which in the perfect crystal has 5 neighbours at a mean 1.95 Å. The host's other largest moves are O by 0.43 Å, O by 0.43 Å and O by 0.41 Å. The largest moments, in μB, are 0.53 on Au and 0.11 on O.", "nearest_atoms_Å": ["Au 0.00 0.00 0.00", "O -0.05 0.01 2.08", "O -0.11 0.00 -2.14", "O 1.01 1.98 -0.34", "O 1.02 -1.98 -0.35", "O -2.30 0.01 -0.48"]}, "Bader_charges_and_volumes_in_HSE06": "Au +0.87 e and 18.9 Å³", "elastic_dipole_eV": {"HSE06": [12.2, 17.8, 7.5, 0.0, 1.1, 0.0], "DD-r²SCAN": [12.3, 19.1, 8.1, 0.0, 1.2, 0.0], "r²SCAN": [12.1, 16.8, 7.0, 0.0, 1.2, 0.0]}, "relaxation_volume_Å3": {"HSE06": 10.3, "DD-r²SCAN": 10.2, "r²SCAN": 10.0}, "relaxation_volume_with_the_Fermi_level_at_the_conduction_band_Å3": {"HSE06": 6.6, "DD-r²SCAN": 6.5, "r²SCAN": 6.8}, "slopes_of_the_formation_energy": {"meV_per_%_of_biaxial_strain": {"(0 0 1)": {"HSE06": -204, "DD-r²SCAN": -215, "r²SCAN": -203}}, "meV_per_%_of_strain_under_uniaxial_stress": {"[1 0 0]": {"HSE06": -32, "DD-r²SCAN": -23, "r²SCAN": -33}}}}], "levels": [{"transition": "(+1/0)", "above_the_valence_band_eV": {"HSE06": 0.71, "DD-r²SCAN": 1.22, "r²SCAN": 0.02}, "growth_of_its_distance_from_the_valence_band_meV_per_GPa": {"HSE06": -7, "DD-r²SCAN": -9, "r²SCAN": -6}, "growth_of_its_distance_from_the_conduction_band_meV_per_GPa": {"HSE06": 30, "DD-r²SCAN": 32, "r²SCAN": 26}}, {"transition": "(0/-1)", "above_the_valence_band_eV": {"HSE06": 2.53, "DD-r²SCAN": 2.99, "r²SCAN": 1.66}, "growth_of_its_distance_from_the_valence_band_meV_per_GPa": {"HSE06": 11, "DD-r²SCAN": 12, "r²SCAN": 9}, "growth_of_its_distance_from_the_conduction_band_meV_per_GPa": {"HSE06": 12, "DD-r²SCAN": 11, "r²SCAN": 11}}], "agreement_of_the_methods": "Each of the defect's volumes and slopes has 3 methods. Of the 15 that aren't close to zero, they agree on every sign, and their range is a median 8% of the largest size. They agree on the order of the charges' volumes.", "series_in_HSE06": {"hydrostatic_pressure": {"volume_change_%": [-1.5, 0.0, 1.5], "pressure_GPa": [2.68, 0.0, -2.45], "band_gap_eV": [3.092, 3.032, 2.974], "charge_+1": {"change_in_formation_energy_meV": [154, 0, -154], "the_same_at_the_conduction_band_meV": [214, 0, -212], "mean_distance_from_Au_to_its_4_nearest_O_Å": [1.987, 1.994, 2.001]}, "charge_0": {"change_in_formation_energy_meV": [136, 0, -138], "mean_distance_from_Au_to_its_4_nearest_O_Å": [1.999, 2.006, 2.012]}, "charge_-1": {"change_in_formation_energy_meV": [165, 0, -165], "mean_distance_from_Au_to_its_4_nearest_O_Å": [2.175, 2.183, 2.19]}, "(+1/0)_above_the_valence_band_eV": [0.692, 0.711, 0.727], "(0/-1)_above_the_valence_band_eV": [2.56, 2.531, 2.504]}, "biaxial_strain_on_(0 0 1)": {"strain_%": [-2.0, -1.0, 0.0, 1.0, 2.0], "stress_GPa": [-5.47, -2.64, 0.0, 2.47, 4.77], "volume_change_per_unit_strain": 0.71, "band_gap_eV": [3.303, 3.166, 3.032, 2.904, 2.783], "rise_of_the_valence_top_beyond_its_mean_slope_meV": [0, 0, 0, -1, -5], "charge_+1": {"change_in_formation_energy_meV": [126, 60, 0, -55, -107], "the_same_at_the_conduction_band_meV": [397, 194, 0, -184, -356], "mean_distance_from_Au_to_its_4_nearest_O_Å": [1.994, 1.994, 1.994, 1.995, 1.995]}, "charge_0": {"change_in_formation_energy_meV": [314, 152, 0, -141, -269], "mean_distance_from_Au_to_its_4_nearest_O_Å": [2.004, 2.005, 2.006, 2.007, 2.007]}, "charge_-1": {"change_in_formation_energy_meV": [421, 209, 0, -201, -391], "mean_distance_from_Au_to_its_4_nearest_O_Å": [2.162, 2.173, 2.183, 2.191, 2.199]}, "(+1/0)_above_the_valence_band_eV": [0.898, 0.803, 0.711, 0.625, 0.548], "(0/-1)_above_the_valence_band_eV": [2.639, 2.587, 2.531, 2.471, 2.409]}, "uniaxial_stress_along_[1 0 0]": {"strain_%": [-1.0, 0.0, 1.0], "stress_GPa": [-1.73, 0.0, 1.7], "volume_change_per_unit_strain": 0.24, "band_gap_eV": [3.063, 3.032, 3.002], "charge_+1": {"change_in_formation_energy_meV": [-28, 0, 26], "the_same_at_the_conduction_band_meV": [2, 0, -4], "mean_distance_from_Au_to_its_4_nearest_O_Å": [1.994, 1.994, 1.995]}, "charge_0": {"change_in_formation_energy_meV": [-4, 0, 3], "mean_distance_from_Au_to_its_4_nearest_O_Å": [2.005, 2.006, 2.007]}, "charge_-1": {"change_in_formation_energy_meV": [26, 0, -40], "mean_distance_from_Au_to_its_4_nearest_O_Å": [2.166, 2.183, 2.203]}, "(+1/0)_above_the_valence_band_eV": [0.735, 0.711, 0.687], "(0/-1)_above_the_valence_band_eV": [2.561, 2.531, 2.488]}}, "run_times": ["HSE06 relaxation and search for lower states of the perfect supercell, in the DFT code (168 atoms): 39 s on one H100.", "HSE06 relaxation and search for lower states, in the DFT code (168 atoms): 39 s on one H100.", "HSE06 relaxations and searches for lower states under strain of the perfect supercell, in the DFT code, 3 runs (168 atoms): 62 to 110 s each on one H200.", "HSE06 relaxations and searches for lower states under strain, in the DFT code, 2 runs (168 atoms): 245 to 261 s each on one H100.", "HSE06 relaxation and search for lower states, in the DFT code, 2 runs (168 atoms): 34 to 41 s each on one H200.", "HSE06 relaxations and searches for lower states under strain, in the DFT code (168 atoms): 254 s on one H200.", "DD-r²SCAN relaxation and search for lower states of the perfect supercell, in the DFT code (168 atoms): 48 s on one H200.", "DD-r²SCAN relaxation and search for lower states, in the DFT code, 2 runs (168 atoms): 57 to 76 s each on one H100.", "DD-r²SCAN relaxation and search for lower states, in the DFT code (168 atoms): 59 s on one H200.", "r²SCAN relaxation and search for lower states of the perfect supercell, in the DFT code (168 atoms): 88 s on 16 vCPUs (AMD EPYC).", "r²SCAN relaxation and search for lower states, in the DFT code, 3 runs (168 atoms): 213 to 247 s each on 16 vCPUs (AMD EPYC)."]}